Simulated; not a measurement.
{"series": "Pairs of Fe on a site of Ga with a defect on a site of Ga in wurtzite GaN, at the charge +1", "what_changes": "the partner", "about": "These values are gathered from the members' own records, and the series may have further members that aren't given here. A pair of members is compared in the methods that have both. The methods disagree on it if two put it in opposite orders, each by more than any stated margin, and it's otherwise too close to tell if one is within that margin. Signs are counted likewise. A percentage is null where the mean size is within the margin. Agreement between methods doesn't show that they're right.", "quantities": [{"quantity": "the relaxation volume with the Fermi level tied to the conduction band's edge, in Å³", "methods_and_checks": ["Plane-wave PAW DFT, from supercells' stresses, with each method on its own lattice. Against measurements, and as a share of their mean size, HSE06 missed the volumes of 12 dopants in Si, Ge, GaAs and diamond by 20% on average, the pressure shifts of 16 levels in Si, Ge, GaAs and InP by 19%, and the traceless dipoles of 6 defects in Si and diamond by 26%, with every clear sign right. Most of those levels' shifts are largely the band's own. No other host was checked, and so no oxide or nitride."], "members": [{"member": "B on a site of Ga", "HSE06": -0.6, "DD-r²SCAN": -0.1, "r²SCAN": -2.1}, {"member": "Be on a site of Ga", "HSE06": 1.0, "DD-r²SCAN": 2.4, "r²SCAN": -0.4}, {"member": "Ca on a site of Ga", "HSE06": 17.5, "DD-r²SCAN": 17.6, "HSEsol": 16.6}, {"member": "Cd on a site of Ga", "HSE06": 14.6, "DD-r²SCAN": 14.9, "r²SCAN": 13.3}, {"member": "Ge on a site of Ga", "HSE06": 6.2, "DD-r²SCAN": 6.3, "r²SCAN": 6.1}, {"member": "Si on a site of Ga", "HSE06": 2.0, "DD-r²SCAN": 2.2, "r²SCAN": 1.8}, {"member": "Sn on a site of Ga", "HSE06": 13.7, "DD-r²SCAN": 13.8, "r²SCAN": 13.7}, {"member": "a vacancy of Ga", "HSE06": 13.0, "DD-r²SCAN": 12.8, "r²SCAN": 9.9}], "agreement": {"margin": 0.7, "all methods": {"on_each_member's_sign": {"agree": 6, "disagree": 0, "too_close_to_tell": 2}, "on_each_pair's_order": {"agree": 25, "disagree": 0, "too_close_to_tell": 3}}, "DD-r²SCAN against HSE06": {"on_each_member's_sign": {"agree": 7, "disagree": 0, "too_close_to_tell": 1}, "on_each_pair's_order": {"agree": 26, "disagree": 0, "too_close_to_tell": 2}, "mean_difference": 0.313, "mean_absolute_difference_as_percent_of_the_mean_size": 4.2, "mean_absolute_difference_in_changes_between_members_as_percent_of_their_mean_size": 5.9}, "r²SCAN against HSE06": {"on_each_member's_sign": {"agree": 5, "disagree": 0, "too_close_to_tell": 2}, "on_each_pair's_order": {"agree": 19, "disagree": 0, "too_close_to_tell": 2}, "mean_difference": -1.09, "mean_absolute_difference_as_percent_of_the_mean_size": 14.9, "mean_absolute_difference_in_changes_between_members_as_percent_of_their_mean_size": 16.2}}}]}